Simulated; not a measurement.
{"series": "Thermal ALD on TiSi(210) from Ti(C6H6)2", "what_changes": "the co-reactant", "about": "These values are gathered from the members' own records, and the series may have further members that aren't given here. A pair of members is compared in the methods that have both. The methods disagree on it if two put it in opposite orders, each by more than any stated margin, and it's otherwise too close to tell if one is within that margin. Signs are counted likewise. A percentage is null where the mean size is within the margin. Agreement between methods doesn't show that they're right.", "quantities": [{"quantity": "the lowest temperature at which the film grows, limited or not, in K", "methods_and_checks": ["Our own mean-field simulations of thermal ALD on one face of the film, every 25 °C from 50 to 650 °C, with rate constants from plane-wave DFT: rev-vdW-DF2's structures and vibrations, and each functional's single points. Doses are 10 Pa of the precursor for 2 s and 100 Pa of each co-reactant for 10 s. optB88-vdW is close kin to rev-vdW-DF2, and RPBE has no dispersion, which can give a molecule a false barrier to landing. The model has only the film's own surface and buries free carbon only where a quantity says so, so it can miss the decomposition that ends a real window. It assumes that by-products never return, so that an uphill cycle can run, that a dose of Si or B limits itself, and that just one layer of a compound film can react in a cycle, and mixes freely. It also assumes that H and a co-reactant's own species don't crowd the precursor's, though in DFT's layers they do. Many windows rest on that, so a note gives rev-vdW-DF2's value with shared crowding where it differs. Each cycle has its own list of steps, whose choice can change a carbon-bearing precursor's growth hundreds of times, and decide whether there is any. A full layer can jam, since a step's products need their whole size in it, which can give a false lack of growth. Growth can be very sensitive to those sizes: making one residue 7% smaller cut one cycle's a hundredfold, and giving fragments that differ only in H their own sizes, in place of one, moved some onsets by over 200 K, in several functionals alike. Growth counts as the film's where it's near its composition, the precursor doesn't go on depositing with its residues, and no one foreign solid stays favoured, with over one atom a nm² of its foreign elements on the face, through all the doses (in unlimited growth, the precursor's) of the last cycle, or of most of the last ones where they swing. One usually is after some dose, so a real film may be impure. Growth doesn't count as self-limited where a longer dose of the precursor, or of a co-reactant with Al or Zn, was found to raise the deposit steeply, to several layers. All four functionals put every checked deposition from a halide, a carbonyl or RuO4 too far uphill, by about half of its enthalpy's mean size, so a lack of growth, or etching, may be false even where they agree. This model missed our pass mark against published processes (70% of each outcome right, and temperatures within 50 K, better than guessing their median and 75% in order). So did an earlier version, whose cases guided its changes. It ran at its own doses, on flat faces, and is fitted to no case, but wasn't built blind to any. Growth counted, self-limited or not, at any temperature that the paper tried, unless one foreign solid stayed favoured. The figures are rev-vdW-DF2's. Its new cases are too few for a pass. Of 6 processes that grew the metal, it grew it in 3, but all of those are just old cases with one more dose. In 6 that grew an oxide or a nitride, it grew no metal, but nothing else either. For 7 precursors, its temperatures of decomposition were a mean 219 K from the published ones (42% of the absolute temperature; +162 K with its sign), or 120 K (23%; +40 K) if their carbon can become graphite, against 85 K for guessing their median. Many of the published ones are only upper bounds, and one is disputed. On the old cases, which are no test of the changes, it grew the metal in 19 of the 24 that did (RPBE in 4, and rev-vdW-DF2 in 2 if every adsorbate crowds every other), and wrongly in 3 of the 11 that didn't. It was off by 78 K (16%; +58 K) in 18 lowest reported temperatures of growth, against 47 K for guessing, and by 267 K (50%; +255 K) in 8 of decomposition, or 126 K (24%; +37 K) with graphite, against 86 K. Temperatures outside 50 to 650 °C count as those ends, and without graphite 9 of the 15 precursors didn't decompose below 650 °C. Most of the processes that grew the metal burn the ligands of Ru, Rh or Ir, and none confirms the model's growth from a chloride, or of a silicide or an aluminide. The model also missed our pass mark on published processes for Co, Cu, Ni, Pt, W and four nitrides, with no silicide or aluminide among them. They were listed beforehand, but the model was then changed after runs on closely related cycles, and a few weren't calculated. In rev-vdW-DF2 it grew the metal in 13 of 15 that did (7 if every adsorbate crowds every other, and 4 in RPBE), though two of those were only a Cu precursor's own decomposition. The count stayed at 13 until more of nitrogen's steps were added, which made it 14, but that came after these results had been seen, so the gain is no test. It grew the metal in just 2 of 12 more that had been set aside as poorer tests. It grew a conducting nitride in 2 of 10 that did, and only from 450 °C. Of 28 that gave an oxide, another nitride or nothing, it wrongly grew the conductor in 11 (4 with that crowding), and nothing in 14. With O₂ or O₃ as the only co-reactant, all 12 processes of Co, Cu, Ni and W really gave oxides, but it gave the metal in 7. It was off by a mean 122 K (23% of the absolute temperature; +89 K with its sign) in 11 lowest reported temperatures of growth, most of all on the nitrides, against 79 K for guessing their median. In 11 temperatures of decomposition, many only bounds and none on Cu or Ni, it was off by 264 K (51%; +264 K), or 135 K (26%; +84 K) with graphite, against 66 K. Those figures count as 650 °C the 2 that didn't grow below that, and the 7 that didn't decompose (1 with graphite)."], "members": [{"member": "Si2Cl6 and then H2", "note": "None up to 923 K in rev-vdW-DF2 and RPBE. The cycles already deposit from 673 K in rev-vdW-DF2 (solid TiC), 673 K in r²SCAN+rVV10 (solid TiC) and 598 K in optB88-vdW (solid TiC), and only the favouring of that solid keeps this from counting. How much of it would form wasn't calculated. At 400 to 425 °C in optB88-vdW the deposit's ratio of Si to Ti is over an eighth off 1, so some or all of it is another silicide or the metal, though it counts as TiSi. The precursor's carbon has no sink in the model's main runs, so any that stays shuts the face, and limits the growth by assumption. A lack of deposition by the precursor alone, or a window's upper end, is therefore no sign that it's stable. In the other limit, if its carbon can also become graphite with no barrier, which may be too easy, the precursor alone first goes on depositing at 425 °C in rev-vdW-DF2. Only bare C atoms and chains become graphite, so any other fragments can jam the face, and delay that by over 100 K. In rev-vdW-DF2 at 325 °C a dose converts or removes nearly all of the main solid in the one layer within reach, so with a deeper reach it might go on.", "r²SCAN+rVV10": 723.0, "optB88-vdW": 673.0}, {"member": "Si2H6", "note": "None up to 923 K in rev-vdW-DF2, r²SCAN+rVV10, optB88-vdW and RPBE. The precursor's carbon has no sink in the model's main runs, so any that stays shuts the face, and limits the growth by assumption. A lack of deposition by the precursor alone, or a window's upper end, is therefore no sign that it's stable. In the other limit, if its carbon can also become graphite with no barrier, which may be too easy, the precursor alone first goes on depositing at 425 °C in rev-vdW-DF2. Only bare C atoms and chains become graphite, so any other fragments can jam the face, and delay that by over 100 K."}, {"member": "Si3H8", "note": "None up to 923 K in rev-vdW-DF2, r²SCAN+rVV10, optB88-vdW and RPBE. The precursor's carbon has no sink in the model's main runs, so any that stays shuts the face, and limits the growth by assumption. A lack of deposition by the precursor alone, or a window's upper end, is therefore no sign that it's stable. In the other limit, if its carbon can also become graphite with no barrier, which may be too easy, the precursor alone first goes on depositing at 425 °C in rev-vdW-DF2. Only bare C atoms and chains become graphite, so any other fragments can jam the face, and delay that by over 100 K."}, {"member": "SiCl4 and then H2", "note": "None up to 923 K in rev-vdW-DF2 and RPBE. The cycles already deposit from 673 K in rev-vdW-DF2 (solid TiC), 673 K in r²SCAN+rVV10 (solid TiC) and 598 K in optB88-vdW (solid TiC), and only the favouring of that solid keeps this from counting. How much of it would form wasn't calculated. At 400 to 425 °C in optB88-vdW the deposit's ratio of Si to Ti is over an eighth off 1, so some or all of it is another silicide or the metal, though it counts as TiSi. The precursor's carbon has no sink in the model's main runs, so any that stays shuts the face, and limits the growth by assumption. A lack of deposition by the precursor alone, or a window's upper end, is therefore no sign that it's stable. In the other limit, if its carbon can also become graphite with no barrier, which may be too easy, the precursor alone first goes on depositing at 425 °C in rev-vdW-DF2. Only bare C atoms and chains become graphite, so any other fragments can jam the face, and delay that by over 100 K. In rev-vdW-DF2 at 375 °C a dose converts or removes nearly all of the main solid in the one layer within reach, so with a deeper reach it might go on.", "r²SCAN+rVV10": 723.0, "optB88-vdW": 673.0}, {"member": "SiH2Cl2", "note": "None up to 923 K in rev-vdW-DF2, r²SCAN+rVV10, optB88-vdW and RPBE. The precursor's carbon has no sink in the model's main runs, so any that stays shuts the face, and limits the growth by assumption. A lack of deposition by the precursor alone, or a window's upper end, is therefore no sign that it's stable. In the other limit, if its carbon can also become graphite with no barrier, which may be too easy, the precursor alone first goes on depositing at 425 °C in rev-vdW-DF2. Only bare C atoms and chains become graphite, so any other fragments can jam the face, and delay that by over 100 K. "}, {"member": "SiH2I2", "note": "None up to 923 K in rev-vdW-DF2, r²SCAN+rVV10, optB88-vdW and RPBE. The precursor's carbon has no sink in the model's main runs, so any that stays shuts the face, and limits the growth by assumption. A lack of deposition by the precursor alone, or a window's upper end, is therefore no sign that it's stable. In the other limit, if its carbon can also become graphite with no barrier, which may be too easy, the precursor alone first goes on depositing at 425 °C in rev-vdW-DF2. Only bare C atoms and chains become graphite, so any other fragments can jam the face, and delay that by over 100 K. "}, {"member": "SiH3CH3", "note": "None up to 923 K in rev-vdW-DF2, r²SCAN+rVV10, optB88-vdW and RPBE. The precursor's carbon has no sink in the model's main runs, so any that stays shuts the face, and limits the growth by assumption. A lack of deposition by the precursor alone, or a window's upper end, is therefore no sign that it's stable. In the other limit, if its carbon can also become graphite with no barrier, which may be too easy, the precursor alone first goes on depositing at 425 °C in rev-vdW-DF2. Only bare C atoms and chains become graphite, so any other fragments can jam the face, and delay that by over 100 K."}, {"member": "SiH3Cl", "note": "None up to 923 K in rev-vdW-DF2, r²SCAN+rVV10, optB88-vdW and RPBE. The precursor's carbon has no sink in the model's main runs, so any that stays shuts the face, and limits the growth by assumption. A lack of deposition by the precursor alone, or a window's upper end, is therefore no sign that it's stable. In the other limit, if its carbon can also become graphite with no barrier, which may be too easy, the precursor alone first goes on depositing at 425 °C in rev-vdW-DF2. Only bare C atoms and chains become graphite, so any other fragments can jam the face, and delay that by over 100 K."}, {"member": "SiH3N(CH3)2", "note": "None up to 923 K in rev-vdW-DF2, r²SCAN+rVV10, optB88-vdW and RPBE. The precursor's carbon has no sink in the model's main runs, so any that stays shuts the face, and limits the growth by assumption. A lack of deposition by the precursor alone, or a window's upper end, is therefore no sign that it's stable. In the other limit, if its carbon can also become graphite with no barrier, which may be too easy, the precursor alone first goes on depositing at 425 °C in rev-vdW-DF2. Only bare C atoms and chains become graphite, so any other fragments can jam the face, and delay that by over 100 K."}, {"member": "SiH4", "note": "None up to 923 K in rev-vdW-DF2, r²SCAN+rVV10, optB88-vdW and RPBE. The precursor's carbon has no sink in the model's main runs, so any that stays shuts the face, and limits the growth by assumption. A lack of deposition by the precursor alone, or a window's upper end, is therefore no sign that it's stable. In the other limit, if its carbon can also become graphite with no barrier, which may be too easy, the precursor alone first goes on depositing at 425 °C in rev-vdW-DF2. Only bare C atoms and chains become graphite, so any other fragments can jam the face, and delay that by over 100 K."}, {"member": "SiH4 and then H2", "note": "None up to 923 K in rev-vdW-DF2, r²SCAN+rVV10, optB88-vdW and RPBE. The precursor's carbon has no sink in the model's main runs, so any that stays shuts the face, and limits the growth by assumption. A lack of deposition by the precursor alone, or a window's upper end, is therefore no sign that it's stable. In the other limit, if its carbon can also become graphite with no barrier, which may be too easy, the precursor alone first goes on depositing at 425 °C in rev-vdW-DF2. Only bare C atoms and chains become graphite, so any other fragments can jam the face, and delay that by over 100 K."}, {"member": "SiHCl3 and then H2", "note": "None up to 923 K in rev-vdW-DF2, optB88-vdW and RPBE. The cycles already deposit from 648 K in r²SCAN+rVV10 (solid TiC), and only the favouring of that solid keeps this from counting. How much of it would form wasn't calculated. The precursor's carbon has no sink in the model's main runs, so any that stays shuts the face, and limits the growth by assumption. A lack of deposition by the precursor alone, or a window's upper end, is therefore no sign that it's stable. In the other limit, if its carbon can also become graphite with no barrier, which may be too easy, the precursor alone first goes on depositing at 425 °C in rev-vdW-DF2. Only bare C atoms and chains become graphite, so any other fragments can jam the face, and delay that by over 100 K. Up to 400 °C the film is etched as TiCl4 in only some functionals (300 to 400 °C in rev-vdW-DF2; 275 to 400 °C in optB88-vdW; 350 to 400 °C in RPBE), so that may be their error.", "r²SCAN+rVV10": 723.0}], "agreement": {"margin": 25.0, "optB88-vdW against r²SCAN+rVV10": {"on_each_member's_sign": {"agree": 2, "disagree": 0}, "on_each_pair's_order": {"agree": 0, "disagree": 0, "too_close_to_tell": 1}, "mean_difference": -50.0, "mean_absolute_difference_as_percent_of_the_mean_size": 6.9, "mean_absolute_difference_in_changes_between_members_as_percent_of_their_mean_size": null}}}, {"quantity": "the width of the film's window of self-limited growth up to 400 °C, in K (25 for each temperature in it)", "methods_and_checks": ["Our own mean-field simulations of thermal ALD on one face of the film, every 25 °C from 50 to 650 °C, with rate constants from plane-wave DFT: rev-vdW-DF2's structures and vibrations, and each functional's single points. Doses are 10 Pa of the precursor for 2 s and 100 Pa of each co-reactant for 10 s. optB88-vdW is close kin to rev-vdW-DF2, and RPBE has no dispersion, which can give a molecule a false barrier to landing. The model has only the film's own surface and buries free carbon only where a quantity says so, so it can miss the decomposition that ends a real window. It assumes that by-products never return, so that an uphill cycle can run, that a dose of Si or B limits itself, and that just one layer of a compound film can react in a cycle, and mixes freely. It also assumes that H and a co-reactant's own species don't crowd the precursor's, though in DFT's layers they do. Many windows rest on that, so a note gives rev-vdW-DF2's value with shared crowding where it differs. Each cycle has its own list of steps, whose choice can change a carbon-bearing precursor's growth hundreds of times, and decide whether there is any. A full layer can jam, since a step's products need their whole size in it, which can give a false lack of growth. Growth can be very sensitive to those sizes: making one residue 7% smaller cut one cycle's a hundredfold, and giving fragments that differ only in H their own sizes, in place of one, moved some onsets by over 200 K, in several functionals alike. Growth counts as the film's where it's near its composition, the precursor doesn't go on depositing with its residues, and no one foreign solid stays favoured, with over one atom a nm² of its foreign elements on the face, through all the doses (in unlimited growth, the precursor's) of the last cycle, or of most of the last ones where they swing. One usually is after some dose, so a real film may be impure. Growth doesn't count as self-limited where a longer dose of the precursor, or of a co-reactant with Al or Zn, was found to raise the deposit steeply, to several layers. All four functionals put every checked deposition from a halide, a carbonyl or RuO4 too far uphill, by about half of its enthalpy's mean size, so a lack of growth, or etching, may be false even where they agree. This model missed our pass mark against published processes (70% of each outcome right, and temperatures within 50 K, better than guessing their median and 75% in order). So did an earlier version, whose cases guided its changes. It ran at its own doses, on flat faces, and is fitted to no case, but wasn't built blind to any. Growth counted, self-limited or not, at any temperature that the paper tried, unless one foreign solid stayed favoured. The figures are rev-vdW-DF2's. Its new cases are too few for a pass. Of 6 processes that grew the metal, it grew it in 3, but all of those are just old cases with one more dose. In 6 that grew an oxide or a nitride, it grew no metal, but nothing else either. For 7 precursors, its temperatures of decomposition were a mean 219 K from the published ones (42% of the absolute temperature; +162 K with its sign), or 120 K (23%; +40 K) if their carbon can become graphite, against 85 K for guessing their median. Many of the published ones are only upper bounds, and one is disputed. On the old cases, which are no test of the changes, it grew the metal in 19 of the 24 that did (RPBE in 4, and rev-vdW-DF2 in 2 if every adsorbate crowds every other), and wrongly in 3 of the 11 that didn't. It was off by 78 K (16%; +58 K) in 18 lowest reported temperatures of growth, against 47 K for guessing, and by 267 K (50%; +255 K) in 8 of decomposition, or 126 K (24%; +37 K) with graphite, against 86 K. Temperatures outside 50 to 650 °C count as those ends, and without graphite 9 of the 15 precursors didn't decompose below 650 °C. Most of the processes that grew the metal burn the ligands of Ru, Rh or Ir, and none confirms the model's growth from a chloride, or of a silicide or an aluminide. The model also missed our pass mark on published processes for Co, Cu, Ni, Pt, W and four nitrides, with no silicide or aluminide among them. They were listed beforehand, but the model was then changed after runs on closely related cycles, and a few weren't calculated. In rev-vdW-DF2 it grew the metal in 13 of 15 that did (7 if every adsorbate crowds every other, and 4 in RPBE), though two of those were only a Cu precursor's own decomposition. The count stayed at 13 until more of nitrogen's steps were added, which made it 14, but that came after these results had been seen, so the gain is no test. It grew the metal in just 2 of 12 more that had been set aside as poorer tests. It grew a conducting nitride in 2 of 10 that did, and only from 450 °C. Of 28 that gave an oxide, another nitride or nothing, it wrongly grew the conductor in 11 (4 with that crowding), and nothing in 14. With O₂ or O₃ as the only co-reactant, all 12 processes of Co, Cu, Ni and W really gave oxides, but it gave the metal in 7. It was off by a mean 122 K (23% of the absolute temperature; +89 K with its sign) in 11 lowest reported temperatures of growth, most of all on the nitrides, against 79 K for guessing their median. In 11 temperatures of decomposition, many only bounds and none on Cu or Ni, it was off by 264 K (51%; +264 K), or 135 K (26%; +84 K) with graphite, against 66 K. Those figures count as 650 °C the 2 that didn't grow below that, and the 7 that didn't decompose (1 with graphite)."], "members": [{"member": "Si2Cl6 and then H2", "note": "At 400 to 425 °C in optB88-vdW the deposit's ratio of Si to Ti is over an eighth off 1, so some or all of it is another silicide or the metal, though it counts as TiSi. The precursor's carbon has no sink in the model's main runs, so any that stays shuts the face, and limits the growth by assumption. A lack of deposition by the precursor alone, or a window's upper end, is therefore no sign that it's stable. In the other limit, if its carbon can also become graphite with no barrier, which may be too easy, the precursor alone first goes on depositing at 425 °C in rev-vdW-DF2. Only bare C atoms and chains become graphite, so any other fragments can jam the face, and delay that by over 100 K. In rev-vdW-DF2 at 325 °C a dose converts or removes nearly all of the main solid in the one layer within reach, so with a deeper reach it might go on.", "rev-vdW-DF2": 0.0, "r²SCAN+rVV10": 0.0, "optB88-vdW": 25.0, "RPBE": 0.0}, {"member": "Si2H6", "note": "The precursor's carbon has no sink in the model's main runs, so any that stays shuts the face, and limits the growth by assumption. A lack of deposition by the precursor alone, or a window's upper end, is therefore no sign that it's stable. In the other limit, if its carbon can also become graphite with no barrier, which may be too easy, the precursor alone first goes on depositing at 425 °C in rev-vdW-DF2. Only bare C atoms and chains become graphite, so any other fragments can jam the face, and delay that by over 100 K.", "rev-vdW-DF2": 0.0, "r²SCAN+rVV10": 0.0, "optB88-vdW": 0.0, "RPBE": 0.0}, {"member": "Si3H8", "note": "The precursor's carbon has no sink in the model's main runs, so any that stays shuts the face, and limits the growth by assumption. A lack of deposition by the precursor alone, or a window's upper end, is therefore no sign that it's stable. In the other limit, if its carbon can also become graphite with no barrier, which may be too easy, the precursor alone first goes on depositing at 425 °C in rev-vdW-DF2. Only bare C atoms and chains become graphite, so any other fragments can jam the face, and delay that by over 100 K.", "rev-vdW-DF2": 0.0, "r²SCAN+rVV10": 0.0, "optB88-vdW": 0.0, "RPBE": 0.0}, {"member": "SiCl4 and then H2", "note": "At 400 to 425 °C in optB88-vdW the deposit's ratio of Si to Ti is over an eighth off 1, so some or all of it is another silicide or the metal, though it counts as TiSi. The precursor's carbon has no sink in the model's main runs, so any that stays shuts the face, and limits the growth by assumption. A lack of deposition by the precursor alone, or a window's upper end, is therefore no sign that it's stable. In the other limit, if its carbon can also become graphite with no barrier, which may be too easy, the precursor alone first goes on depositing at 425 °C in rev-vdW-DF2. Only bare C atoms and chains become graphite, so any other fragments can jam the face, and delay that by over 100 K. In rev-vdW-DF2 at 375 °C a dose converts or removes nearly all of the main solid in the one layer within reach, so with a deeper reach it might go on.", "rev-vdW-DF2": 0.0, "r²SCAN+rVV10": 0.0, "optB88-vdW": 25.0, "RPBE": 0.0}, {"member": "SiH2Cl2", "note": "The precursor's carbon has no sink in the model's main runs, so any that stays shuts the face, and limits the growth by assumption. A lack of deposition by the precursor alone, or a window's upper end, is therefore no sign that it's stable. In the other limit, if its carbon can also become graphite with no barrier, which may be too easy, the precursor alone first goes on depositing at 425 °C in rev-vdW-DF2. Only bare C atoms and chains become graphite, so any other fragments can jam the face, and delay that by over 100 K. ", "rev-vdW-DF2": 0.0, "r²SCAN+rVV10": 0.0, "optB88-vdW": 0.0, "RPBE": 0.0}, {"member": "SiH2I2", "note": "The precursor's carbon has no sink in the model's main runs, so any that stays shuts the face, and limits the growth by assumption. A lack of deposition by the precursor alone, or a window's upper end, is therefore no sign that it's stable. In the other limit, if its carbon can also become graphite with no barrier, which may be too easy, the precursor alone first goes on depositing at 425 °C in rev-vdW-DF2. Only bare C atoms and chains become graphite, so any other fragments can jam the face, and delay that by over 100 K. ", "rev-vdW-DF2": 0.0, "r²SCAN+rVV10": 0.0, "optB88-vdW": 0.0, "RPBE": 0.0}, {"member": "SiH3CH3", "note": "The precursor's carbon has no sink in the model's main runs, so any that stays shuts the face, and limits the growth by assumption. A lack of deposition by the precursor alone, or a window's upper end, is therefore no sign that it's stable. In the other limit, if its carbon can also become graphite with no barrier, which may be too easy, the precursor alone first goes on depositing at 425 °C in rev-vdW-DF2. Only bare C atoms and chains become graphite, so any other fragments can jam the face, and delay that by over 100 K.", "rev-vdW-DF2": 0.0, "r²SCAN+rVV10": 0.0, "optB88-vdW": 0.0, "RPBE": 0.0}, {"member": "SiH3Cl", "note": "The precursor's carbon has no sink in the model's main runs, so any that stays shuts the face, and limits the growth by assumption. A lack of deposition by the precursor alone, or a window's upper end, is therefore no sign that it's stable. In the other limit, if its carbon can also become graphite with no barrier, which may be too easy, the precursor alone first goes on depositing at 425 °C in rev-vdW-DF2. Only bare C atoms and chains become graphite, so any other fragments can jam the face, and delay that by over 100 K.", "rev-vdW-DF2": 0.0, "r²SCAN+rVV10": 0.0, "optB88-vdW": 0.0, "RPBE": 0.0}, {"member": "SiH3N(CH3)2", "note": "The precursor's carbon has no sink in the model's main runs, so any that stays shuts the face, and limits the growth by assumption. A lack of deposition by the precursor alone, or a window's upper end, is therefore no sign that it's stable. In the other limit, if its carbon can also become graphite with no barrier, which may be too easy, the precursor alone first goes on depositing at 425 °C in rev-vdW-DF2. Only bare C atoms and chains become graphite, so any other fragments can jam the face, and delay that by over 100 K.", "rev-vdW-DF2": 0.0, "r²SCAN+rVV10": 0.0, "optB88-vdW": 0.0, "RPBE": 0.0}, {"member": "SiH4", "note": "The precursor's carbon has no sink in the model's main runs, so any that stays shuts the face, and limits the growth by assumption. A lack of deposition by the precursor alone, or a window's upper end, is therefore no sign that it's stable. In the other limit, if its carbon can also become graphite with no barrier, which may be too easy, the precursor alone first goes on depositing at 425 °C in rev-vdW-DF2. Only bare C atoms and chains become graphite, so any other fragments can jam the face, and delay that by over 100 K.", "rev-vdW-DF2": 0.0, "r²SCAN+rVV10": 0.0, "optB88-vdW": 0.0, "RPBE": 0.0}, {"member": "SiH4 and then H2", "note": "The precursor's carbon has no sink in the model's main runs, so any that stays shuts the face, and limits the growth by assumption. A lack of deposition by the precursor alone, or a window's upper end, is therefore no sign that it's stable. In the other limit, if its carbon can also become graphite with no barrier, which may be too easy, the precursor alone first goes on depositing at 425 °C in rev-vdW-DF2. Only bare C atoms and chains become graphite, so any other fragments can jam the face, and delay that by over 100 K.", "rev-vdW-DF2": 0.0, "r²SCAN+rVV10": 0.0, "optB88-vdW": 0.0, "RPBE": 0.0}, {"member": "SiHCl3 and then H2", "note": "The precursor's carbon has no sink in the model's main runs, so any that stays shuts the face, and limits the growth by assumption. A lack of deposition by the precursor alone, or a window's upper end, is therefore no sign that it's stable. In the other limit, if its carbon can also become graphite with no barrier, which may be too easy, the precursor alone first goes on depositing at 425 °C in rev-vdW-DF2. Only bare C atoms and chains become graphite, so any other fragments can jam the face, and delay that by over 100 K. Up to 400 °C the film is etched as TiCl4 in only some functionals (300 to 400 °C in rev-vdW-DF2; 275 to 400 °C in optB88-vdW; 350 to 400 °C in RPBE), so that may be their error.", "rev-vdW-DF2": 0.0, "r²SCAN+rVV10": 0.0, "optB88-vdW": 0.0, "RPBE": 0.0}], "agreement": {"margin": 25.0, "all methods but RPBE": {"on_each_member's_sign": {"agree": 0, "disagree": 0, "too_close_to_tell": 12}, "on_each_pair's_order": {"agree": 0, "disagree": 0, "too_close_to_tell": 66}}, "all methods": {"on_each_member's_sign": {"agree": 0, "disagree": 0, "too_close_to_tell": 12}, "on_each_pair's_order": {"agree": 0, "disagree": 0, "too_close_to_tell": 66}}, "r²SCAN+rVV10 against rev-vdW-DF2": {"on_each_member's_sign": {"agree": 0, "disagree": 0, "too_close_to_tell": 12}, "on_each_pair's_order": {"agree": 0, "disagree": 0, "too_close_to_tell": 66}, "mean_difference": 0.0, "mean_absolute_difference_as_percent_of_the_mean_size": null, "mean_absolute_difference_in_changes_between_members_as_percent_of_their_mean_size": null}, "optB88-vdW against rev-vdW-DF2": {"on_each_member's_sign": {"agree": 0, "disagree": 0, "too_close_to_tell": 12}, "on_each_pair's_order": {"agree": 0, "disagree": 0, "too_close_to_tell": 66}, "mean_difference": 4.17, "mean_absolute_difference_as_percent_of_the_mean_size": null, "mean_absolute_difference_in_changes_between_members_as_percent_of_their_mean_size": null}, "RPBE against rev-vdW-DF2": {"on_each_member's_sign": {"agree": 0, "disagree": 0, "too_close_to_tell": 12}, "on_each_pair's_order": {"agree": 0, "disagree": 0, "too_close_to_tell": 66}, "mean_difference": 0.0, "mean_absolute_difference_as_percent_of_the_mean_size": null, "mean_absolute_difference_in_changes_between_members_as_percent_of_their_mean_size": null}}}]}